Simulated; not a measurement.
{"series": "Mo clusters on Si(110), with one H on each top Si atom", "what_changes": "the number of atoms", "about": "These values are gathered from the members' own records, and the series may have further members that aren't given here. A pair of members is compared in the methods that have both. The methods disagree on it if two put it in opposite orders, each by more than any stated margin, and it's otherwise too close to tell if one is within that margin. Signs are counted likewise. A percentage is null where the mean size is within the margin. Agreement between methods doesn't show that they're right.", "quantities": [{"quantity": "energy per atom over the bulk metal, in eV", "methods_and_checks": ["Slab DFT in our DFT code, on the lowest flat and heaped clusters that a search with learned potentials and DFT found. Each semilocal method relaxed those, and any hybrid's or VASP's values are single points. A positive binding is a gain. One that breaks or much stretches a bond of the slab counts as reacted, and is used only where no other was found, or where most clusters react. A cluster is heaped if an atom sits on top of others, or stands over 1.2 Å above one and clearly further from the slab, so an upright one counts. Any other is called flat, and can be tilted, puckered or even three-dimensional. Either may be a saddle. This method missed our own marks against measurements. In r²SCAN+rVV10, dimers' binding on metals had a median error of 47% (0.09 eV; always guessing the measured median gives 34%), too strong in 6 of 14, with the right sign in 10 of 11 changes over 0.1 eV. Lone atoms' binding, nearly all on metals, had a median error of 26% (0.53 eV; always guessing the measured median gives 15%), too strong in 21 of 26, with the right sign in 48 of 62 changes over 0.1 eV. Whether the flat cluster of six is the lower gave the observed wetting in 50 of 59 pairs, and wrongly said 'wets' in 9 and 'does not wet' in 0, while guessing that metals alone are wetted gets 50. No nitride, silica or passivated face was among these. The search can miss a form's lowest cluster, and the slab, its mesh or a sheet's cell can be too small. A search of twice the effort from another seed, on 25 random pairs whose surface mostly stays intact, ended over 0.1 eV lower for 8 of 129 structures and as much higher for 1 (by at most 1.2 eV, or 11% of that one's binding against free atoms). It found 6 forms that the first hadn't, and missed 3. With a denser mesh (and a metal one layer thicker) or a wider sheet, the binding per atom of 12 clusters of four against free atoms moved by at most 0.09 eV (2%). Heaped less flat moved by at most 0.11 eV (10% of its mean size), but for one case whose new search missed the lowest heap, by 2.0 eV."], "members": [{"member": "2 atoms", "note": "The surface reacts, and a lower structure may well have been missed.", "r²SCAN+rVV10": 2.7, "PBEsol": 2.36, "rev-vdW-DF2": 2.66}, {"member": "3 atoms", "note": "The surface reacts, and a lower structure may well have been missed.", "r²SCAN+rVV10": 2.27, "PBEsol": 2.02, "rev-vdW-DF2": 2.19}], "agreement": {"margin": 0.04, "all methods": {"on_each_member's_sign": {"agree": 2, "disagree": 0}, "on_each_pair's_order": {"agree": 1, "disagree": 0}}, "PBEsol against r²SCAN+rVV10": {"on_each_member's_sign": {"agree": 2, "disagree": 0}, "on_each_pair's_order": {"agree": 1, "disagree": 0}, "mean_difference": -0.295, "mean_absolute_difference_as_percent_of_the_mean_size": 11.9, "mean_absolute_difference_in_changes_between_members_as_percent_of_their_mean_size": 20.9}, "rev-vdW-DF2 against r²SCAN+rVV10": {"on_each_member's_sign": {"agree": 2, "disagree": 0}, "on_each_pair's_order": {"agree": 1, "disagree": 0}, "mean_difference": -0.06, "mean_absolute_difference_as_percent_of_the_mean_size": 2.4, "mean_absolute_difference_in_changes_between_members_as_percent_of_their_mean_size": 9.3}}}]}